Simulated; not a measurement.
{"formula": "Mg6HfO8", "space_group": "Fm-3m", "property": "Bader charges", "method": {"name": "r²SCAN, with Bader's analysis of the density", "program": "our DFT code", "known_error": "In our tests on over 100 crystals, our DFT code's and VASP's mean charges of an element differed by 0.01 e in the median, and by about 0.3 e at most, in perchlorates, where our DFT code's match a calculation with all the electrons."}, "notes": ["Sites are numbered by element in the order of the structure's list, and are given only where an element's atoms differ by 0.05 e or more.", "A Bader charge is not an oxidation state: in a salt it's usually smaller, and in an alloy it also counts how the atoms share the space.", "Our own script averages the atoms' charges, and gives any maximum of the density on a bond between two like atoms of a non-metal or metalloid to those atoms.", "The values leave out spin–orbit coupling.", "The remaining notes are on the crystal's structure and ground state.", "The gap in r²SCAN is typically 20 to 30% too narrow, by our tests."], "values": {"mean_charges_e": {"Mg": 1.75, "Hf": 2.57, "O": -1.63}, "charges_of_unlike_sites_e": {"O1": -1.74, "O2": -1.6}, "mean_basin_volumes_Å3": {"Mg": 4.7, "Hf": 9.1, "O": 15.0}}, "structure": {"cell": {"a": 8.563}, "sites": [["Mg", "24d", 0, 0.25, 0.25], ["Hf", "4a", 0, 0, 0], ["O", "8c", 0.25, 0.25, 0.25], ["O", "24e", 0.2393, 0, 0]], "relaxed_in": "r²SCAN", "starting_structure": "a guess, made by putting other elements into a structure that a learned potential had relaxed, and scaling its cell"}, "ground_state": {"method": "r²SCAN", "program": "our DFT code", "energy_above_hull_meV_per_atom": 120, "magnetic_order": "none"}, "run_times": {"this_property": ["Our DFT code, r²SCAN single point with Bader charges (15 atoms, 6×6×6 k-mesh): 13 s on 4 vCPUs (AMD EPYC)."]}}